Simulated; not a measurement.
{"series": "Selective deposition: HfCl₄ [hafnium tetrachloride] on a layer of Et₂S₂ [diethyl disulfide] on each surface", "what_changes": "the surface", "about": "These values are gathered from the members' own records, and the series may have further members that aren't given here. A pair of members is compared in the methods that have both. The methods disagree on it if two put it in opposite orders, each by more than any stated margin, and it's otherwise too close to tell if one is within that margin. Signs are counted likewise. A percentage is null where the mean size is within the margin. Agreement between methods doesn't show that they're right.", "quantities": [{"quantity": "the whole precursor's adsorption energy on the full layer, in eV", "methods_and_checks": ["Plane-wave PAW DFT on slabs in the DFT code. Learned potentials proposed the structures, r²SCAN+rVV10 converged them, and any other method is a single point on those. Energies have no zero-point terms. Each member has the fastest of its searched reactions, by transition-state theory at 250 °C and 10 Pa, so the sort can change along the series. A product can fall back until its by-product leaves, or until a further step uses it up, which is assumed to take a second. An H atom that splits off an arriving molecule on a metal is assumed not to return. The layer is one packing in a small periodic cell, on an ideal slab, and a missing molecule repeats in every cell. A real layer has a range of gaps, and boundaries and dirt, and can spread aside to make room. A co-reactant can also change it, as by hydrolysing a silane's remaining ligands. So these numbers don't say whether a real film grows. No barrier in a layer has been checked against a measurement. Forty cases on layers were searched again, from another seed and with twice the effort. In r²SCAN+rVV10, 76 bound states moved by 0.06 eV on average (5% of the binding), and three were lower by 0.2 to 0.9 eV. 126 reactions' tops moved by 0.15 eV (13% of their mean distance from the gas's level): 12 were lower by 0.2 to 1.3 eV, and 14 higher by 0.2 to 1.0. So the fastest rate at 250 °C moved over a hundredfold on 17 of 75 faces. Both searches share their potentials and their rules for sites, and can miss the same path. These are calculated steps on ideal slabs, and no forecast of whether or where a film grows, even where the methods agree. A rule that we built on such steps called 22 of 50 published cases of selective deposition rightly (44%), where always saying “no selectivity” gets 25."], "members": [{"member": "bare Cu(111)", "r²SCAN+rVV10": -0.79, "rev-vdW-DF2": -0.4, "optB88-vdW": -0.59}, {"member": "bare Ru(0001)", "note": "It binds more strongly beyond a barrier to its entry.", "r²SCAN+rVV10": -0.83, "rev-vdW-DF2": -0.43, "optB88-vdW": -0.64}, {"member": "bare W(110)", "r²SCAN+rVV10": -0.45, "rev-vdW-DF2": -0.43, "optB88-vdW": -0.62}], "agreement": {"margin": 0.1, "all methods": {"on_each_member's_sign": {"agree": 3, "disagree": 0}, "on_each_pair's_order": {"agree": 0, "disagree": 0, "too_close_to_tell": 3}}, "rev-vdW-DF2 against r²SCAN+rVV10": {"on_each_member's_sign": {"agree": 3, "disagree": 0}, "on_each_pair's_order": {"agree": 0, "disagree": 0, "too_close_to_tell": 3}, "mean_difference": 0.27, "mean_absolute_difference_as_percent_of_the_mean_size": 39.1, "mean_absolute_difference_in_changes_between_members_as_percent_of_their_mean_size": 100.0}, "optB88-vdW against r²SCAN+rVV10": {"on_each_member's_sign": {"agree": 3, "disagree": 0}, "on_each_pair's_order": {"agree": 0, "disagree": 0, "too_close_to_tell": 3}, "mean_difference": 0.0733, "mean_absolute_difference_as_percent_of_the_mean_size": 27.1, "mean_absolute_difference_in_changes_between_members_as_percent_of_their_mean_size": 97.4}}}, {"quantity": "the energy of the fastest reaction's top on the full layer, from the reactants, in eV", "methods_and_checks": ["Plane-wave PAW DFT on slabs in the DFT code. Learned potentials proposed the structures, r²SCAN+rVV10 converged them, and any other method is a single point on those. Energies have no zero-point terms. Each member has the fastest of its searched reactions, by transition-state theory at 250 °C and 10 Pa, so the sort can change along the series. A product can fall back until its by-product leaves, or until a further step uses it up, which is assumed to take a second. An H atom that splits off an arriving molecule on a metal is assumed not to return. The layer is one packing in a small periodic cell, on an ideal slab, and a missing molecule repeats in every cell. A real layer has a range of gaps, and boundaries and dirt, and can spread aside to make room. A co-reactant can also change it, as by hydrolysing a silane's remaining ligands. So these numbers don't say whether a real film grows. No barrier in a layer has been checked against a measurement. Forty cases on layers were searched again, from another seed and with twice the effort. In r²SCAN+rVV10, 76 bound states moved by 0.06 eV on average (5% of the binding), and three were lower by 0.2 to 0.9 eV. 126 reactions' tops moved by 0.15 eV (13% of their mean distance from the gas's level): 12 were lower by 0.2 to 1.3 eV, and 14 higher by 0.2 to 1.0. So the fastest rate at 250 °C moved over a hundredfold on 17 of 75 faces. Both searches share their potentials and their rules for sites, and can miss the same path. These are calculated steps on ideal slabs, and no forecast of whether or where a film grows, even where the methods agree. A rule that we built on such steps called 22 of 50 published cases of selective deposition rightly (44%), where always saying “no selectivity” gets 25."], "members": [{"member": "bare Cu(111)", "note": "[C₂H₅S]* + HfCl₄ → Cl* + [C₂H₅S]HfCl₃, where the inhibitor's group is in square brackets. Its top is a constrained structure, and no saddle. Its products apart lie higher still.", "r²SCAN+rVV10": -0.48, "rev-vdW-DF2": -0.35, "optB88-vdW": -0.59}, {"member": "bare Ru(0001)", "note": "HfCl₄ → HfCl₃* + Cl*. Somewhere on its path inhibitors have moved across the face, with no barrier calculated for that.", "r²SCAN+rVV10": 0.12, "rev-vdW-DF2": 0.26, "optB88-vdW": 0.02}, {"member": "bare W(110)", "note": "[C₂H₅S]* + HfCl₄ → Cl* + [C₂H₅S]HfCl₃, where the inhibitor's group is in square brackets. Its top is a constrained structure, and no saddle.", "r²SCAN+rVV10": 0.15, "rev-vdW-DF2": 0.21, "optB88-vdW": 0.11}], "agreement": {"margin": 0.1, "all methods": {"on_each_member's_sign": {"agree": 2, "disagree": 0, "too_close_to_tell": 1}, "on_each_pair's_order": {"agree": 2, "disagree": 0, "too_close_to_tell": 1}}, "rev-vdW-DF2 against r²SCAN+rVV10": {"on_each_member's_sign": {"agree": 3, "disagree": 0}, "on_each_pair's_order": {"agree": 2, "disagree": 0, "too_close_to_tell": 1}, "mean_difference": 0.11, "mean_absolute_difference_as_percent_of_the_mean_size": 44.0, "mean_absolute_difference_in_changes_between_members_as_percent_of_their_mean_size": 12.7}, "optB88-vdW against r²SCAN+rVV10": {"on_each_member's_sign": {"agree": 2, "disagree": 0, "too_close_to_tell": 1}, "on_each_pair's_order": {"agree": 2, "disagree": 0, "too_close_to_tell": 1}, "mean_difference": -0.0833, "mean_absolute_difference_as_percent_of_the_mean_size": 33.3, "mean_absolute_difference_in_changes_between_members_as_percent_of_their_mean_size": 11.1}}}, {"quantity": "the whole precursor's adsorption energy on the layer with one molecule missing, in eV", "methods_and_checks": ["Plane-wave PAW DFT on slabs in the DFT code. Learned potentials proposed the structures, r²SCAN+rVV10 converged them, and any other method is a single point on those. Energies have no zero-point terms. Each member has the fastest of its searched reactions, by transition-state theory at 250 °C and 10 Pa, so the sort can change along the series. A product can fall back until its by-product leaves, or until a further step uses it up, which is assumed to take a second. An H atom that splits off an arriving molecule on a metal is assumed not to return. The layer is one packing in a small periodic cell, on an ideal slab, and a missing molecule repeats in every cell. A real layer has a range of gaps, and boundaries and dirt, and can spread aside to make room. A co-reactant can also change it, as by hydrolysing a silane's remaining ligands. So these numbers don't say whether a real film grows. No barrier in a layer has been checked against a measurement. Forty cases on layers were searched again, from another seed and with twice the effort. In r²SCAN+rVV10, 76 bound states moved by 0.06 eV on average (5% of the binding), and three were lower by 0.2 to 0.9 eV. 126 reactions' tops moved by 0.15 eV (13% of their mean distance from the gas's level): 12 were lower by 0.2 to 1.3 eV, and 14 higher by 0.2 to 1.0. So the fastest rate at 250 °C moved over a hundredfold on 17 of 75 faces. Both searches share their potentials and their rules for sites, and can miss the same path. These are calculated steps on ideal slabs, and no forecast of whether or where a film grows, even where the methods agree. A rule that we built on such steps called 22 of 50 published cases of selective deposition rightly (44%), where always saying “no selectivity” gets 25."], "members": [{"member": "bare Cu(111)", "r²SCAN+rVV10": -1.79, "rev-vdW-DF2": -1.53, "optB88-vdW": -1.77}, {"member": "bare Ru(0001)", "r²SCAN+rVV10": -3.12, "rev-vdW-DF2": -2.64, "optB88-vdW": -2.71}, {"member": "bare W(110)", "note": "It binds more strongly beyond a barrier to its entry.", "r²SCAN+rVV10": -0.61, "rev-vdW-DF2": -0.5, "optB88-vdW": -0.71}], "agreement": {"margin": 0.1, "all methods": {"on_each_member's_sign": {"agree": 3, "disagree": 0}, "on_each_pair's_order": {"agree": 3, "disagree": 0}}, "rev-vdW-DF2 against r²SCAN+rVV10": {"on_each_member's_sign": {"agree": 3, "disagree": 0}, "on_each_pair's_order": {"agree": 3, "disagree": 0}, "mean_difference": 0.283, "mean_absolute_difference_as_percent_of_the_mean_size": 15.4, "mean_absolute_difference_in_changes_between_members_as_percent_of_their_mean_size": 14.7}, "optB88-vdW against r²SCAN+rVV10": {"on_each_member's_sign": {"agree": 3, "disagree": 0}, "on_each_pair's_order": {"agree": 3, "disagree": 0}, "mean_difference": 0.11, "mean_absolute_difference_as_percent_of_the_mean_size": 9.6, "mean_absolute_difference_in_changes_between_members_as_percent_of_their_mean_size": 20.3}}}, {"quantity": "the energy of the fastest reaction's top on the layer with one molecule missing, from the reactants, in eV", "methods_and_checks": ["Plane-wave PAW DFT on slabs in the DFT code. Learned potentials proposed the structures, r²SCAN+rVV10 converged them, and any other method is a single point on those. Energies have no zero-point terms. Each member has the fastest of its searched reactions, by transition-state theory at 250 °C and 10 Pa, so the sort can change along the series. A product can fall back until its by-product leaves, or until a further step uses it up, which is assumed to take a second. An H atom that splits off an arriving molecule on a metal is assumed not to return. The layer is one packing in a small periodic cell, on an ideal slab, and a missing molecule repeats in every cell. A real layer has a range of gaps, and boundaries and dirt, and can spread aside to make room. A co-reactant can also change it, as by hydrolysing a silane's remaining ligands. So these numbers don't say whether a real film grows. No barrier in a layer has been checked against a measurement. Forty cases on layers were searched again, from another seed and with twice the effort. In r²SCAN+rVV10, 76 bound states moved by 0.06 eV on average (5% of the binding), and three were lower by 0.2 to 0.9 eV. 126 reactions' tops moved by 0.15 eV (13% of their mean distance from the gas's level): 12 were lower by 0.2 to 1.3 eV, and 14 higher by 0.2 to 1.0. So the fastest rate at 250 °C moved over a hundredfold on 17 of 75 faces. Both searches share their potentials and their rules for sites, and can miss the same path. These are calculated steps on ideal slabs, and no forecast of whether or where a film grows, even where the methods agree. A rule that we built on such steps called 22 of 50 published cases of selective deposition rightly (44%), where always saying “no selectivity” gets 25."], "members": [{"member": "bare Cu(111)", "note": "HfCl₄ → HfCl₃* + Cl*. Somewhere on its path inhibitors have moved across the face, with no barrier calculated for that.", "r²SCAN+rVV10": -1.48, "rev-vdW-DF2": -1.1, "optB88-vdW": -1.19}, {"member": "bare Ru(0001)", "note": "HfCl₄ → HfCl₃* + Cl*. Its top is a constrained structure, and no saddle. Somewhere on its path inhibitors have moved across the face, with no barrier calculated for that.", "r²SCAN+rVV10": -2.85, "rev-vdW-DF2": -2.39, "optB88-vdW": -2.46}, {"member": "bare W(110)", "note": "HfCl₄ → HfCl₄*, between the inhibitors. Its top is a constrained structure, and no saddle. Somewhere on its path inhibitors have moved across the face, with no barrier calculated for that.", "r²SCAN+rVV10": -0.66, "rev-vdW-DF2": -0.48, "optB88-vdW": -0.71}], "agreement": {"margin": 0.1, "all methods": {"on_each_member's_sign": {"agree": 3, "disagree": 0}, "on_each_pair's_order": {"agree": 3, "disagree": 0}}, "rev-vdW-DF2 against r²SCAN+rVV10": {"on_each_member's_sign": {"agree": 3, "disagree": 0}, "on_each_pair's_order": {"agree": 3, "disagree": 0}, "mean_difference": 0.34, "mean_absolute_difference_as_percent_of_the_mean_size": 20.4, "mean_absolute_difference_in_changes_between_members_as_percent_of_their_mean_size": 12.8}, "optB88-vdW against r²SCAN+rVV10": {"on_each_member's_sign": {"agree": 3, "disagree": 0}, "on_each_pair's_order": {"agree": 3, "disagree": 0}, "mean_difference": 0.21, "mean_absolute_difference_as_percent_of_the_mean_size": 14.6, "mean_absolute_difference_in_changes_between_members_as_percent_of_their_mean_size": 20.1}}}]}